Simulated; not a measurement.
{"formula": "SrGa4Te7", "space_group": "Pmn2_1", "property": "effective masses", "method": {"name": "r²SCAN+rVV10 without spin–orbit coupling or phonons, as the bare bands' conductivity masses, averaged over each edge's carriers at 300 K", "program": "The DFT code and BoltzTraP2 26.3.1", "known_error": "In our tests against HSE06 with spin–orbit coupling, r²SCAN's mean masses were 8% off for the electrons of 12 semiconductors and 13% off for the holes of nine, which were mostly too light."}, "notes": ["A carrier's mass is the harmonic mean over directions.", "The distance to the next band is the least at one k-point, among the states within 0.1 eV of the edge.", "Spin–orbit coupling on its heavy atoms can change the masses markedly.", "Coordinates of k are in the reciprocal axes of the conventional cell.", "The remaining notes are on the crystal's structure and ground state.", "The gap in r²SCAN+rVV10 is typically 20 to 30% too narrow, by our tests.", "With spin–orbit coupling a gap in r²SCAN+rVV10 is usually too narrow, so it needn't be nearer the real one than the gap without."], "caution": "Some of these results are doubtful; see the notes after them.", "values": {"electron_mass_mₑ": 0.46, "electron_masses_by_direction_mₑ": {"along a": 0.18, "along c": 1.9, "along b": 3.1}, "electron_density_of_states_mass_mₑ": 1.3, "effective_density_of_conduction_states_at_300_K_per_cm3": 3.8e+19, "conduction_bottom_at": "near k = (0, 0.08, 0)", "distance_to_the_next_conduction_band_eV": 0.16, "hole_mass_mₑ": 0.83, "hole_masses_by_direction_mₑ": {"along b": 0.36, "along c": 2.3, "along a": 2.4}, "hole_density_of_states_mass_mₑ": 1.7, "effective_density_of_valence_states_at_300_K_per_cm3": 5.6e+19, "valence_top_at": "near k = (0.33, 0, 0)", "distance_to_the_next_valence_band_eV": 0.0}, "structure": {"cell": {"a": 16.67, "b": 7.031, "c": 6.813}, "sites": [["Sr", "2a", 0, 0.1027, 0], ["Ga", "4b", 0.1224, 0.6558, 0.2625], ["Ga", "4b", 0.2502, 0.8311, 0.7729], ["Te", "2a", 0, 0.8406, 0.4113], ["Te", "4b", 0.1118, 0.6997, 0.883], ["Te", "4b", 0.1126, 0.3046, 0.3808], ["Te", "4b", 0.2398, 0.1925, 0.882]], "relaxed_in": "r²SCAN+rVV10", "starting_structure": "a guess, made by putting other elements into a known structure and scaling its cell"}, "ground_state": {"method": "r²SCAN+rVV10", "program": "dft", "energy_above_hull_meV_per_atom": 52, "magnetic_order": "none"}, "notes_on_the_results": {"notes": ["With spin–orbit coupling the valence top is at Γ, so the holes' masses may differ from these.", "The remaining notes are on the crystal's structure and ground state.", "The ground state's band edges weren't searched for again with spin–orbit coupling, so its gap with that may be too wide."]}, "run_times": {"this_property": ["r²SCAN+rVV10 single point with band energies, 6 runs (24 atoms, 18 k-points): from 39 s (bands at 24 k-points) to 9.3 min (bands at 320 k-points) on 16 vCPUs (Intel Xeon), summing to 28 min.", "r²SCAN+rVV10 single point with band energies (24 atoms, 18 k-points, bands at 2 k-points): 27 s on 4 vCPUs (AMD EPYC).", "BoltzTraP2, band interpolation and Boltzmann transport (24 atoms, 10 bands, 621 irreducible k-points): 8 s on 4 vCPUs (Intel Xeon).", "Together these used 7.4 vCPU-hours."]}}